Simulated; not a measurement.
{"property": "nucleation of a metal on a surface: a small cluster, flat against heaped", "metal": "Co", "atoms": 6, "substrate": "monolayer WS₂", "series": ["Co clusters on monolayer WS₂, by the number of atoms", "Clusters of 6 atoms on monolayer WS₂, by the metal", "Clusters of 6 Co atoms, by the substrate"], "slab": "It's one free-standing layer. Its cell has 48 atoms.", "method": "Plane-wave PAW DFT, with a dipole correction, a 2×2 k-mesh and 0.03 eV of Gaussian smearing, from which the energies are extrapolated to none. r²SCAN+rVV10 (cutoff 510 eV) chose the structures. PBEsol (420 eV) and rev-vdW-DF2 (420 eV) relaxed those again wherever they give a value, with no wider search. Each of these has its own lattice constant. HSE06+D3(BJ) (420 eV) gives single points on r²SCAN+rVV10's structures. In the DFT code each final energy had a search for lower electronic states with collinear spins, which doesn't try every magnetic order. There is no spin–orbit, zero-point or thermal term, and no vibrations were calculated. The free atom is in each method's lowest state, which needn't be the real atom's.", "search": "The learned potentials PET-MAD-S v1.6.0 and PET-OMat-S v1.0.0 (with D3) and a third one relaxed 530 random, grown and altered starts, and any that split or came within 4.3 Å of its periodic image was dropped. r²SCAN+rVV10 at 450 eV on a 1×1 k-mesh shifted off Γ began to relax 24 of their low structures, and went on with 8, of which 3 had the full settings. A potential also chose some of the relaxations' steps, but every structure here ends on DFT's own forces (at most 0.06 eV/Å, or 0.08 in the other relaxed methods).", "definitions": "A cluster is heaped if an atom sits on top of others, or stands over 1.2 Å above one and clearly further from the slab, so an upright one counts. Any other is called flat, and can be tilted, puckered or even three-dimensional. Either may be a saddle. One under which a bond of the slab has parted counts apart, as reacted. Reactions, alloying and defects weren't searched for. But for their difference, the energies are of the lower of flat and heaped, and a positive binding is a gain.", "known_errors": "This method missed our own marks against measurements. In r²SCAN+rVV10, dimers' binding on metals had a median error of 47% (0.09 eV; always guessing the measured median gives 34%), too strong in 6 of 14, with the right sign in 10 of 11 changes over 0.1 eV. Lone atoms' binding, nearly all on metals, had a median error of 26% (0.53 eV; always guessing the measured median gives 15%), too strong in 21 of 26, with the right sign in 48 of 62 changes over 0.1 eV. Whether the flat cluster of six is the lower gave the observed wetting in 50 of 59 pairs, and wrongly said 'wets' in 9 and 'does not wet' in 0, while guessing that metals alone are wetted gets 50. No nitride, silica or passivated face was among these. A search of twice the effort from another seed, on 25 random pairs of this sort, ended over 0.1 eV lower for 8 of 129 structures and as much higher for 1 (by at most 1.2 eV, or 11% of that one's binding against free atoms). It found 6 forms that the first hadn't, and missed 3. With a denser mesh (and a metal one layer thicker) or a wider sheet, the binding per atom of 12 clusters of four against free atoms moved by at most 0.09 eV (2%). Heaped less flat moved by at most 0.11 eV (10% of its mean size), but for one case whose new search missed the lowest heap, by 2.0 eV.", "doubts": ["Some of these results are doubtful; see the notes after them."], "energies_eV": {"heaped less flat, for the whole cluster (positive if flat is lower)": {"r²SCAN+rVV10": -1.15, "PBEsol": -2.56, "rev-vdW-DF2": -1.9, "HSE06+D3(BJ)": -0.18}, "binding per atom, against lone adatoms": {"r²SCAN+rVV10": 0.78, "PBEsol": 0.71, "rev-vdW-DF2": 0.78, "HSE06+D3(BJ)": 0.89}, "binding of the last atom, against a lone adatom": {"r²SCAN+rVV10": 1.49, "PBEsol": 1.34, "rev-vdW-DF2": 1.46}, "energy per atom over the bulk metal": {"r²SCAN+rVV10": 1.97, "PBEsol": 1.94, "rev-vdW-DF2": 1.89}, "binding per atom, against free atoms": {"r²SCAN+rVV10": 2.93, "PBEsol": 3.88, "rev-vdW-DF2": 3.28, "HSE06+D3(BJ)": 2.1}, "binding against two clusters, of 4 and 2 atoms": {"r²SCAN+rVV10": 1.82, "PBEsol": 1.23, "rev-vdW-DF2": 1.6, "HSE06+D3(BJ)": 2.41}, "binding against two clusters, of 3 and 3 atoms": {"r²SCAN+rVV10": 2.2, "PBEsol": 1.0, "rev-vdW-DF2": 1.72}}, "agreement_on_the_sign": {"heaped less flat, for the whole cluster (positive if flat is lower)": "all 4 methods agree", "binding per atom, against lone adatoms": "all 4 methods agree"}, "reacted_over_the_lowest_intact_in_r²SCAN+rVV10_eV": -0.31, "structures_in_r²SCAN+rVV10": {"surface_cell_ang": [[12.68, 0.0], [6.34, 10.98]], "flat": {"shape": "planar", "raised_atoms": 0, "distances_between_neighbours_ang": [2.33, 2.34, 2.34, 2.36, 2.36, 2.39, 2.39, 2.47, 2.47], "each_atom's_nearest_in_the_slab_ang": ["S 2.22", "S 2.21", "S 2.25", "S 2.20", "S 2.21", "S 2.24"], "heights_over_the_clean_slab's_highest_atom_but_H_ang": [2.18, 2.11, 2.04, 2.13, 2.14, 2.03], "largest_move_of_a_slab_atom_but_H_ang": 0.05, "bader_charge_e": 1.05, "atoms'_Hirshfeld_moments_muB": [1.9, 2.0, 2.0, 2.1, 2.0, 2.0], "moment_of_the_cell_muB": 12.0, "highest_filled_and_lowest_empty_level_on_the_mesh_from_the_vacuum_eV": [-4.4, -3.72], "binding_within_the_cluster_lifted_off_and_frozen_eV": 12.03, "binding_of_that_frozen_cluster_to_the_slab_eV": 4.37, "distance_to_its_periodic_image_ang": 7.9, "atoms_from_its_middle_ang": ["Co 0.16 -0.27 0.07", "Co 1.43 1.72 0.01", "Co 2.55 -0.33 -0.06", "Co -1.04 1.73 0.02", "Co -2.19 -0.45 0.03", "Co -0.91 -2.40 -0.07"], "nearest_slab_atoms_ang": ["S -1.23 2.19 -2.12", "S 1.90 2.19 -2.10", "S -2.81 -0.55 -2.09", "S 0.33 -0.54 -2.12", "S -1.21 -3.29 -2.11", "S 3.49 -0.57 -2.09"]}, "heaped": {"shape": "three-dimensional", "raised_atoms": 3, "distances_between_neighbours_ang": [2.34, 2.34, 2.34, 2.37, 2.38, 2.38, 2.38, 2.38, 2.38, 2.86, 2.86, 2.86], "each_atom's_nearest_in_the_slab_ang": ["S 3.39", "S 3.40", "S 3.40", "S 2.10, S 2.27, S 2.27", "S 2.10, S 2.27, S 2.27", "S 2.10, S 2.27, S 2.27"], "heights_over_the_clean_slab's_highest_atom_but_H_ang": [3.03, 3.04, 3.04, 1.21, 1.21, 1.21], "largest_move_of_a_slab_atom_but_H_ang": 0.07, "bader_charge_e": 1.08, "atoms'_Hirshfeld_moments_muB": [2.4, 2.4, 2.4, 1.5, 1.5, 1.5], "moment_of_the_cell_muB": 12.0, "highest_filled_and_lowest_empty_level_on_the_mesh_from_the_vacuum_eV": [-4.23, -3.76], "binding_within_the_cluster_lifted_off_and_frozen_eV": 13.48, "binding_of_that_frozen_cluster_to_the_slab_eV": 4.07, "distance_to_its_periodic_image_ang": 9.8, "atoms_from_its_middle_ang": ["Co 1.17 0.67 0.91", "Co -1.16 0.68 0.92", "Co -0.01 -1.35 0.91", "Co 1.43 -0.83 -0.91", "Co -1.43 -0.82 -0.91", "Co 0.00 1.65 -0.91"], "nearest_slab_atoms_ang": ["S 0.00 0.00 -2.20", "S -1.59 2.76 -2.10", "S 1.60 -2.75 -2.10", "S 3.18 -0.01 -2.11", "S -3.18 -0.01 -2.11", "S -1.60 -2.75 -2.10", "S 1.58 2.76 -2.11", "W 1.61 -0.93 -3.74", "W 0.00 1.86 -3.74", "W -1.61 -0.93 -3.74"]}, "reacted": {"shape": "three-dimensional", "distances_between_neighbours_ang": [2.33, 2.38, 2.4, 2.47, 2.62, 2.72, 2.75, 3.06, 3.17], "each_atom's_nearest_in_the_slab_ang": ["S 2.14, S 2.24, S 2.32", "S 2.06, S 2.08, S 2.33", "S 2.05, S 2.07, S 2.28", "S 2.14, S 2.15, S 2.23", "S 2.17, S 2.27, S 2.37", "S 2.30, W 2.51, W 2.61"], "heights_over_the_clean_slab's_highest_atom_but_H_ang": [1.38, 1.02, 0.98, 1.13, 1.58, 0.24], "slab_bonds_parted": {"S–W": 3}, "largest_move_of_a_slab_atom_but_H_ang": 2.47, "bader_charge_e": 2.3, "atoms'_Hirshfeld_moments_muB": [1.7, 1.1, 1.0, 1.2, 1.7, 1.6], "moment_of_the_cell_muB": 8.0, "highest_filled_and_lowest_empty_level_on_the_mesh_from_the_vacuum_eV": [-4.61, -4.28], "distance_to_its_periodic_image_ang": 6.5, "atoms_from_its_middle_ang": ["Co -0.12 -0.74 0.32", "Co 2.57 -0.54 -0.03", "Co 1.24 -2.95 -0.07", "Co -1.92 2.38 0.07", "Co 0.30 1.60 0.52", "Co -2.08 0.23 -0.81"], "nearest_slab_atoms_ang": ["S 2.92 -2.31 -1.06", "S 1.18 0.51 -1.13", "S -0.42 -2.30 -1.11", "S -0.32 3.28 -1.03", "S -3.54 3.23 -1.05", "S -1.55 0.62 1.38", "S 1.24 -4.99 -1.07", "S 4.40 0.47 -1.07", "W -3.50 -0.44 -2.77", "W -0.41 -0.44 -2.70", "W 1.26 -3.19 -2.72", "W 2.84 -0.45 -2.71", "W -1.96 2.23 -2.62", "S -3.47 -2.22 -1.16", "S -5.01 0.47 -1.12", "S 2.81 3.23 -1.10"]}}, "states_in_HSE06+D3(BJ)": {"flat": {"moment_of_the_cell_muB": 12.0, "highest_filled_and_lowest_empty_level_on_the_mesh_from_the_vacuum_eV": [-4.43, -3.46]}, "heaped": {"moment_of_the_cell_muB": 12.0, "highest_filled_and_lowest_empty_level_on_the_mesh_from_the_vacuum_eV": [-4.37, -3.27]}, "clean slab": {"band_edges_from_the_vacuum_on_a_3x3_mesh_through_Gamma_eV": [-6.12, -3.79]}, "D3's_part_of_heaped_less_flat_which_can_jump_with_coordination_eV": 0.16}, "lone_adatom": {"binding_against_the_free_atom_eV": {"r²SCAN+rVV10": 2.14, "PBEsol": 3.17, "rev-vdW-DF2": 2.5, "HSE06+D3(BJ)": 1.22}, "in_r²SCAN+rVV10": {"each_atom's_nearest_in_the_slab_ang": ["S 2.09, S 2.09, S 2.16"], "heights_over_the_clean_slab's_highest_atom_but_H_ang": [0.98], "largest_move_of_a_slab_atom_but_H_ang": 0.1, "bader_charge_e": 0.5, "atoms'_Hirshfeld_moments_muB": [1.1], "moment_of_the_cell_muB": 1.0, "highest_filled_and_lowest_empty_level_on_the_mesh_from_the_vacuum_eV": [-4.67, -4.01]}}, "free_atom's_unpaired_electrons": {"r²SCAN+rVV10": 3.0, "PBEsol": 3.0, "rev-vdW-DF2": 3.0, "HSE06+D3(BJ)": 3.0}, "bulk_metal_cohesive_energy_eV": {"r²SCAN+rVV10": 4.89, "PBEsol": 5.82, "rev-vdW-DF2": 5.17}, "fcc_Co_over_the_hcp_that_is_the_reference_eV": {"r²SCAN+rVV10": -0.04, "PBEsol": 0.02, "rev-vdW-DF2": 0.02}, "clean_slab_in_r²SCAN+rVV10": {"band_edges_from_the_vacuum_on_a_3x3_mesh_through_Gamma_eV": [-5.95, -3.98]}, "other_runs": "Those of the lone adatom, the clean slab and the other references are in this pair's record of two atoms, and each smaller cluster's in its own.", "notes_on_the_results": {"doubts": ["With 2, 3 and 6 Co a reacted structure lies lower in r²SCAN+rVV10, so the intact ones that the energies use are only metastable.", "The program questioned the state or energy of the flat cluster in HSE06+D3(BJ) (dispersion_reference_change)."]}, "run_times": ["relaxations with a learned potential, and not DFT, 5 runs (54 atoms): 1 to 30 s each on one shared H100.", "search for a cluster's structures on the learned potential PET-MAD-S v1.6.0 (54 atoms): 299 s on 8 vCPUs (Intel Xeon).", "search for a cluster's structures on the learned potential PET-OMat-S v1.0.0 (54 atoms): 193 s on 8 vCPUs (Intel Xeon).", "r²SCAN+rVV10 points of a first look at a cluster, in the DFT code, 8 runs (54 atoms): 102 to 445 s each on 8 vCPUs (AMD EPYC, Intel Xeon).", "r²SCAN+rVV10 points of a first look at a cluster (first steps chosen on PET-OMat-S v1.0.0, corrected to them), in the DFT code, 7 runs (54 atoms): 110 to 615 s each on 8 vCPUs (AMD EPYC, Intel Xeon).", "r²SCAN+rVV10 points of a first look at a cluster (first steps chosen on PET-MAD-S v1.6.0, corrected to them), in the DFT code, 9 runs (54 atoms): 105 to 525 s each on 8 vCPUs (AMD EPYC, Intel Xeon).", "r²SCAN+rVV10 points that relax a cluster (first steps chosen on PET-MAD-S v1.6.0, corrected to them), in the DFT code, 2 runs (54 atoms): 969 to 1,869 s each on 8 vCPUs (Intel Xeon).", "r²SCAN+rVV10 points that relax a cluster (first steps chosen on PET-OMat-S v1.0.0, corrected to them), in the DFT code, 3 runs (54 atoms): 1,159 to 1,666 s each on 8 vCPUs (Intel Xeon).", "r²SCAN+rVV10 points that relax a cluster, in the DFT code, 3 runs (54 atoms): 354 to 1,077 s each on 8 vCPUs (Intel Xeon).", "r²SCAN+rVV10 points that relax a cluster, with the search for lower states, in the DFT code (54 atoms): 3,235 s on 16 vCPUs (Intel Xeon).", "r²SCAN+rVV10 points that relax a cluster, with the search for lower states (first steps chosen on PET-OMat-S v1.0.0, corrected to them), in the DFT code (54 atoms): 1,745 s on 16 vCPUs (Intel Xeon 6975P-C).", "r²SCAN+rVV10 points that relax a cluster, with the search for lower states (first steps chosen on PET-MAD-S v1.6.0, corrected to them), in the DFT code (54 atoms): 1,168 s on 16 vCPUs (Intel Xeon 6975P-C).", "PBEsol points that relax a cluster, with the search for lower states, in the DFT code (54 atoms): 583 s on 16 vCPUs (AMD EPYC 9755).", "rev-vdW-DF2 points that relax a cluster, with the search for lower states, in the DFT code (54 atoms): 640 s on 16 vCPUs (Intel Xeon).", "HSE06+D3(BJ) single point of a cluster on its slab, with the search for lower states, in the DFT code, 2 runs (54 atoms): 2,765 to 4,372 s each on 32 vCPUs (AMD EPYC).", "r²SCAN+rVV10 single points of a cluster lifted off its slab, with the search for lower states, in the DFT code, 2 runs (6 atoms): 711 to 760 s each on 8 vCPUs (AMD EPYC, AMD EPYC 9755).", "PBEsol points that relax a cluster, with the search for lower states (first steps chosen on PET-OMat-S v1.0.0, corrected to them), in the DFT code (54 atoms): 325 s on 16 vCPUs (Intel Xeon).", "rev-vdW-DF2 points that relax a cluster, with the search for lower states (first steps chosen on PET-OMat-S v1.0.0, corrected to them), in the DFT code (54 atoms): 906 s on 16 vCPUs (Intel Xeon)."]}